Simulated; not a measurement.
{"formula": "Nb15Rh", "space_group": "Pm-3m", "property": "orbital make-up of the electronic states", "method": {"name": "r²SCAN, with Löwdin's projections of the states", "program": "our DFT code", "known_error": "In our tests on 61 crystals, our DFT code and VASP agreed within 0.05 eV on a centre and 1 point on a share nine times in ten, but another choice of orbitals often changes a share by 10 to 60% of itself, and typically moves a centre by 0.1 eV, or by 0.3 for an early metal's d and 0.7 for a metal's p."}, "notes": ["Our DFT code projects the states on free atoms' orbitals, made orthogonal by Löwdin's method, and our own script averages over energy, so counts and shares are approximate.", "A shell's centre is the mean energy of the middle 80% of its filled states, over all its element's atoms, and its marks are the means around their 10% and 90% points. Its count includes its share of the bonds, so a formally empty shell has one too.", "Energies are from the Fermi level, and states are counted down to −12 eV, or −17 for Nb 4d. A shell may have gaps between its marks, so its centre is a mean and needn't be a level. Weight in a distant band can pull a mark far out, and the centre too.", "Densities of states are of both spins, and are converged to about 5%, except beside narrow peaks and in dips. Those at the Fermi level are averaged over about 0.1 eV, so beside a steep edge they take in its tail.", "The rest of the states lies in shells that aren't named, such as most elements' outer s, or in no orbital, as between the atoms. Most metals' empty p shells aren't projected on, so their neighbours' counts and shares take in part of that weight."], "structure": {"cell": {"a": 6.563}, "sites": [["Nb", "1a", 0, 0, 0], ["Nb", "3c", 0, 0.5, 0.5], ["Nb", "3d", 0.5, 0, 0], ["Nb", "8g", 0.2516, 0.2516, 0.2516], ["Rh", "1b", 0.5, 0.5, 0.5]], "relaxed_in": "r²SCAN", "starting_structure": "a guess, made by putting other elements into another crystal's structure, and relaxing or resizing it with learned potentials"}, "values": {"filled_shells": {"Nb 4d": {"electrons_per_atom": 4.2, "centre_eV": -1.72, "lower_mark_eV": -3.5, "upper_mark_eV": -0.3}, "Rh 4d": {"electrons_per_atom": 8.1, "centre_eV": -3.04, "lower_mark_eV": -3.9, "upper_mark_eV": -1.2}}, "states_at_the_fermi_level_per_eV_per_atom": 1.04, "mean_states_per_eV_per_atom_in_ranges_from_the_fermi_level": {"−1.5 to 0 eV": 1.41, "−0.3 to 0 eV": 1.45, "0 to 0.3 eV": 0.86, "0 to 1.5 eV": 0.68}, "shares_at_the_fermi_level_percent": {"Nb 4d": 83, "Rh 4d": 2, "the rest": 15}, "states_at_the_fermi_level_per_eV_per_atom_of_its_element": {"Nb 4d": 0.92, "Rh 4d": 0.37}}, "ground_state": {"method": "r²SCAN", "program": "our DFT code", "energy_above_hull_meV_per_atom": 0, "magnetic_order": "none"}, "notes_on_the_results": {"notes": ["Within 1.5 eV of the Fermi level the density of states, per eV and atom and averaged over about 0.1 eV, is highest (1.72) at −0.30 eV. It stays above half of that from −2.12 to +0.13 eV, which reaches beyond those 1.5 eV. Within 1.5 eV of the Fermi level it is lowest (0.49) at +0.70 eV."]}, "run_times": {"this_property": ["Our DFT code, r²SCAN single point with density of states (16 atoms, 6×6×6 k-mesh, 10×10×10 k-mesh for the density of states): 17 s on 16 vCPUs (AMD EPYC)."]}}